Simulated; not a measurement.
{"formula": "Ra3ZnNb2O9", "space_group": "P-3m1", "property": "Bader charges", "method": {"name": "r²SCAN, with Bader's analysis of the density", "program": "our DFT code", "known_error": "In our tests on over 100 crystals, our DFT code's and VASP's mean charges of an element differed by 0.01 e in the median, and by about 0.3 e at most, in perchlorates, where our DFT code's match a calculation with all the electrons."}, "notes": ["Sites are numbered by element in the order of the structure's list, and are given only where an element's atoms differ by 0.05 e or more.", "A Bader charge is not an oxidation state: in a salt it's usually smaller, and in an alloy it also counts how the atoms share the space.", "Our own script averages the atoms' charges, and gives any maximum of the density on a bond between two like atoms of a non-metal or metalloid to those atoms.", "The values leave out spin–orbit coupling.", "The remaining notes are on the crystal's structure and ground state.", "Nearly all the compounds of Ra from which the hull is built are copies of like elements' compounds, so a missing competing phase is likelier than usual.", "In a wide-gap oxide of Ti, V, Nb, Ta, Mo or W, the gap in r²SCAN is typically 0 to 15% below the measured edge of absorption, by our tests."], "structure": {"cell": {"a": 5.867, "c": 7.205}, "sites": [["Ra", "1a", 0, 0, 0], ["Ra", "2d", "1/3", "2/3", 0.3351], ["Zn", "1b", 0, 0, 0.5], ["Nb", "2d", "1/3", "2/3", 0.8238], ["O", "3e", 0.5, 0, 0], ["O", "6i", 0.1739, 0.8261, 0.6776]], "relaxed_in": "r²SCAN", "starting_structure": "a guess, made by putting other elements into another crystal's structure, with its cell estimated from like compounds, by learned potentials and a fit to DFT's volumes"}, "values": {"mean_charges_e": {"Ra": 1.63, "Zn": 1.38, "Nb": 2.79, "O": -1.32}, "charges_of_unlike_sites_e": {"O1": -1.36, "O2": -1.29}, "mean_basin_volumes_Å3": {"Ra": 23.8, "Zn": 9.3, "Nb": 9.1, "O": 12.9}}, "ground_state": {"method": "r²SCAN", "program": "our DFT code", "energy_above_hull_meV_per_atom": 0, "magnetic_order": "none"}, "run_times": {"this_property": ["Our DFT code, r²SCAN single point with Bader charges (15 atoms, 240 k-points): 36 s on 4 vCPUs (Intel Xeon)."]}}